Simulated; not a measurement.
{"reaction": "SiH(OCH3)3 + SiH4 → SiH2(OCH3)2 + SiH3OCH3", "what": "Exchange of ligands in the gas: CH3O on Si changes places with H on the Si of SiH4.", "about": "One reaction of two uncharged molecules in the gas. The first is a precursor for atomic layer or chemical vapour deposition, a fragment of one or the product of its earlier exchanges, and the other a co-reactant, etchant, by-product or radical that it may meet. Such reactions run where doses overlap, and are only analogues of those on a surface. The reaction was listed by rule, so the same pair may react faster in another way, and its molecules may never have been made. Each is taken as a monomer, though some, such as BH3 and many of Al's, dimerise. Formulas show which atoms are joined, and no multiple bonds.", "method": {"program": "PySCF 2.15.1, in Gaussian basis sets with density fitting. Elements beyond Kr have scalar-relativistic core potentials, and lighter ones no relativity.", "search": "The learned potential OrbMol-v2 searched each molecule's shapes, conformers and spins. It sought the path from random guesses with the bonds half made, and by drawing the free molecules together, and followed each saddle down on both sides. Isomers of one complex are taken to interconvert freely.", "structures": "The lowest few forms of each molecule and the lowest path's saddles were relaxed in ωB97X-D3(BJ), in def2-TZVP with def2-SVP on C and H. So were that path's intermediates, and the reactants' complex and the deepest one where the potential binds them by over 34 kJ/mol, in one whole spin. That functional also gave the harmonic vibrations (by finite differences), the dipoles, the Mayer bond orders and the Hirshfeld charges, whose free atoms are spherical, spin-restricted Hartree–Fock ones.", "energies": "Single points on those structures in def2-TZVPD, with no counterpoise correction. ωB97M-V is the main method, and each molecule has the spin that is lowest in it. Open shells are unrestricted, and so is a singlet saddle, pair's complex or molecule with a partly filled d shell, where ωB97X-D3(BJ) finds that lower. Those states were tested for stability only in that functional, from which the others start. The d⁰ molecules of Cr, Ru and Os were tested too, unless a doubt says otherwise, but are taken as open shells only where all four functionals prefer that by 8 kJ/mol or more, since exact exchange favours it. Other singlet molecules are restricted and untested. r²SCAN has no exact exchange, and usually puts barriers too low. Spin–orbit coupling is left out, but for the levels of free O, OH and halogen atoms, which are from separate first-order PBE0 runs in our DFT code.", "CCSD(T)": "On restricted Hartree–Fock orbitals with a frozen core, in def2-TZVPP, plus MP2's change on going to def2-QZVPP. It isn't extrapolated to a complete basis. Transition metals' outer s and p shells, and the d shells of Ga to Br and In to I, are correlated in these valence bases with no counterpoise correction, which overbinds their saddles and complexes (by up to 26 kJ/mol, or 39%, in a few tests in MP2).", "thermal_terms": "Ideal gases at 1 bar, of rigid rotors with unscaled harmonic vibrations, each in one conformer. The entropy of modes under about 100 cm⁻¹ is damped by Grimme's formula. All the methods share these terms.", "rates": "Transition-state theory from the free reactants over each saddle, with Eckart's tunnelling. That is in series with their meeting, as hard spheres 5 Å across, and with the products' parting, by detailed balance with such a meeting (or for a single product, with its falling apart at kT/h). They're forward rates, in the limit of high pressure, with any complex in a steady state. An error of 10 kJ/mol changes one eightfold at 300 °C. The shared entropies' error can be tenfold too, and isn't in the spread."}, "known_errors": ["Against measurements on small molecules, ωB97M-V missed three of our five marks. Its reaction enthalpies are off by 7 kJ/mol on average (8%) in 27 cases with no transition metal, which passed, and by 20 (24%) in 14 with one, which missed. Its 16 rates of abstraction are off threefold on average, which passed. Its 12 other rates are off twentyfold, and their changes between like cases by 106%, which missed. The worst are its only two of transition metals: Ti(NMe2)4 with NH3 is ten million times too slow, for no known reason, and Fe(CO)4 with H2, which changes spin, 20,000 times too fast. Its 20 activation energies are off by 7 kJ/mol (42%), which missed. In that order CCSD(T), which lacks that Ti case, is off by 6%, 16%, elevenfold, eightfold and 21%. Four more cases have no calculated rate. Nearly all the rates are of silanes and germanes, and none is of Mo, W, Ru, Rh or Ir, nor of an exchange between centres, a silylation, an addition to an oxo or a transfer of O.", "In 47 random cases with a rate, most of them small, a separate search from other random starts gave one over ten times higher in 1 (2%), by 300,000 times, and over ten times lower in 2.", "DFT refines only the potential's lowest saddle for a stage, unless that fails. "], "molecules": {"SiH(OCH3)3": {"spin": "singlet", "reacting_bonds": ["Si–O 1.63 Å, order 1.19"], "charges_e": ["Si +0.50"], "dipole_D": 1.43, "symmetry_number": 1}, "SiH4": {"spin": "singlet", "reacting_bonds": ["Si–H 1.48 Å, order 0.96"], "charges_e": ["Si +0.29"], "dipole_D": 0.0, "symmetry_number": 12}, "SiH2(OCH3)2": {"spin": "singlet", "reacting_bonds": ["Si–H 1.48 Å, order 0.95"], "charges_e": ["Si +0.44"], "dipole_D": 1.22, "symmetry_number": 2}, "SiH3OCH3": {"spin": "singlet", "reacting_bonds": ["Si–O 1.65 Å, order 1.13"], "charges_e": ["Si +0.38"], "dipole_D": 1.22, "symmetry_number": 1}}, "reaction_enthalpy_at_298_K_kJ_mol": {"ωB97M-V": 36.4, "PW6B95-D3(BJ)": 35.4, "PBE0-D3(BJ)": 35.5, "r²SCAN-D4": 37.9, "CCSD(T)": 36.5, "range": "2.5 kJ/mol, 7% of their mean size", "signs": "agree"}, "of_which_zero_point_kJ_mol": 3.4, "reaction_entropy_at_298_K_J_mol_K": 22.4, "ωB97M-V_reaction_free_energy_at_1_bar_kJ_mol": {"100 °C": 27.6, "200 °C": 24.7, "300 °C": 21.8, "400 °C": 18.7}, "paths": [{"whole_spin": "singlet", "tries": 160, "path": "The lowest found. A lower one may exist.", "stages": [{"saddle_between": "the reactants' complex and an intermediate with both the old and the new bonds, by descents in DFT", "imaginary_mode_cm-1": "164i", "enthalpy_over_the_free_reactants_at_298_K_kJ_mol": {"ωB97M-V": 103.0, "PW6B95-D3(BJ)": 94.8, "PBE0-D3(BJ)": 94.2, "r²SCAN-D4": 95.7, "CCSD(T)": 106.6, "range": "12.4 kJ/mol, 13% of their mean size", "signs": "agree"}, "of_which_zero_point_kJ_mol": 11.6, "entropy_at_298_K_J_mol_K": -171.2, "parting": ["Si–O 1.74 Å, order 0.76", "Si–H 1.62 Å, order 0.57"], "forming": ["Si–H 1.81 Å, order 0.34", "Si–O 1.86 Å, order 0.59"], "other_bonds_between_the_two": ["Si–Si 2.84 Å, order 0.14"], "charge_on_the_first_reactants_atoms_e": 0.1, "structure_Å": "C 0.00 0.00 0.00; H 0.15 -0.90 0.62; H 0.98 0.46 -0.18; H -0.62 0.71 0.56; O -0.67 -0.31 -1.21; Si -0.01 -1.06 -2.51; H 1.18 -0.43 -3.12; O -0.11 -2.80 -2.60; C -1.02 -3.58 -3.40; H -0.87 -3.34 -4.46; H -0.79 -4.64 -3.21; H -2.05 -3.35 -3.11; O -1.20 -0.85 -3.65; C -1.57 0.47 -4.02; H -2.14 0.96 -3.21; H -2.21 0.41 -4.92; H -0.69 1.09 -4.25; Si 1.13 -3.38 -1.34; H 0.65 -3.39 0.07; H 2.62 -3.43 -1.43; H 1.21 -1.76 -1.38; H 0.80 -4.78 -1.80"}]}], "rates": {"°C": [100, 200, 300, 400], "log10_rate_constant_cm3_per_molecule_and_s": {"ωB97M-V": [-29.7, -26.4, -24.2, -22.6], "PW6B95-D3(BJ)": [-28.5, -25.5, -23.4, -22.0], "PBE0-D3(BJ)": [-28.5, -25.4, -23.4, -21.9], "r²SCAN-D4": [-28.7, -25.6, -23.5, -22.0], "CCSD(T)": [-30.2, -26.8, -24.5, -22.9], "range": [1.7, 1.4, 1.1, 1.0]}, "ωB97M-V_log10_chance_per_collision": [-20.3, -17.1, -14.9, -13.4], "ωB97M-V_limited_at_300_°C_by": "a saddle", "ωB97M-V_tunnelling_factor_at_the_highest_saddle": [1.0, 1.0, 1.0, 1.0]}, "doubts": ["Some of these results are doubtful; see the notes after them."], "notes_on_the_results": {"doubts": ["In DFT the singlet path stops at an intermediate, and the rest of the way wasn't followed, so a higher saddle may have been missed."]}, "run_times": ["search over shapes, conformers and spins, with the learned potential OrbMol-v2, 4 runs (5 to 17 atoms): 13 to 47 s each on 4 vCPUs (AMD EPYC, Intel Xeon).", "ωB97X-D3(BJ) relaxations and vibrations, and single points in four functionals, in PySCF, 2 runs (13 to 17 atoms): 249 to 657 s each on 8 vCPUs (Intel Xeon).", "ωB97X-D3(BJ) relaxations and vibrations, and single points in four functionals, in PySCF, 2 runs (5 to 9 atoms): 24 to 119 s each on 4 vCPUs (AMD EPYC, Intel Xeon).", "search for a reaction's path, with the learned potential OrbMol-v2, 2 runs (22 atoms): 470 to 738 s each on 16 vCPUs (AMD EPYC, Intel Xeon).", "ωB97X-D3(BJ) saddle search and vibrations, and single points in four functionals, in PySCF (22 atoms): 2,559 s on 8 vCPUs (AMD EPYC).", "CCSD(T) in a triple-zeta basis, and MP2 in that and a quadruple-zeta one, in PySCF (22 atoms): 6,890 s on 32 vCPUs (Intel Xeon).", "CCSD(T) in a triple-zeta basis, and MP2 in that and a quadruple-zeta one, in PySCF (17 atoms): 2,056 s on 16 vCPUs (Intel Xeon).", "CCSD(T) in a triple-zeta basis, and MP2 in that and a quadruple-zeta one, in PySCF, 2 runs (5 to 9 atoms): 38 to 110 s each on 4 vCPUs (AMD EPYC, Intel Xeon).", "CCSD(T) in a triple-zeta basis, and MP2 in that and a quadruple-zeta one, in PySCF (13 atoms): 562 s on 8 vCPUs (AMD EPYC)."]}